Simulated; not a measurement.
{"property": "ideal tensile strength", "host": "IrAl3", "host_structure": "Na3As-type", "load": "tension along [0 0 0 1]", "series": ["Ideal strengths of Na3As-type IrAl3", "The ideal strength of Na3As-type crystals in tension along [0 0 0 1]"], "definition": "The crystal is stretched along [0 0 0 1], which is z, with its atoms and the other five stresses relaxed. The x axis is along [2 -1 -1 0]. The ideal strength is the first peak of the true stress against the engineering strain, along a path that keeps the cell's periodicity and the symmetry that the load leaves. It is an upper bound for a crystal with no defects, and real ones usually fail far below it.", "method": "r²SCAN, PBEsol and RPBE each relaxed the crystal and followed its own path, in VASP 6.6.1 (a patched build), in a cell of 8 atoms with 1,029 k-points and Methfessel–Paxton smearing of 0.2 eV. All values are from plane waves to 600 eV and the PAW datasets Ir_sv_GW and Al. Stresses were corrected for the basis's Pulay stress. An optimiser of ours relaxed whatever the load's symmetry leaves free, until what was left should change the stress by about 1% or 0.02 GPa, though a point, even the peak, can be some 6% high where the crystal is about to give way. The highest point was then nudged, within that symmetry, and relaxed again more tightly. A fall of under 2% or 0.12 GPa isn't counted as a peak. The peak is the highest calculated point, so its strain can be off by half a step, and its stress can be about 2% low. The runs had no spin, and at the highest stress a start from parallel moments found no lower state. r²SCAN's path was tested near its highest stress, and further back if it was unstable there. The test took the phonons by finite displacements (Phonopy), at the 4 wavevectors of a supercell of 32 atoms with 125 k-points, and long waves in every direction from the elastic constants under that stress. It misses instabilities at other wavevectors, and any that has healed by that strain. Wavevectors are in the conventional cell's reciprocal vectors. There is no spin–orbit coupling, zero-point motion or temperature.", "known_errors": "On the cases calculated so far, the main method missed its check against published measurements, most of them taken from abstracts or at second hand: the limit in tension should be at least the strength of the best whiskers, nanowires and sheets, and was 2.4 times that at the median of 31 axes. But it was over 10% below in 5, mostly fcc metals along [1 1 0], whose measurements are themselves doubtful. Over all, the order was right in 84% of the pairs whose measurements differ by over 30%. In a sample of cases, a finer k-mesh with less smearing moved most peaks by under 1%, but several metals' by up to 7%. Where a curve pauses, the mesh can also decide whether that pause counts as the first peak, and so change the value severalfold. Single points in a second code, our DFT code, on the same structures gave most peak stresses within 2%, and all over 1 GPa within 6%. A metal's first slope is less certain than its peak. ", "peak_stress_GPa": {"r2SCAN": 26.7, "PBEsol": 25.0, "RPBE": 22.2}, "agreement": "The methods span 4.5 GPa, or 18% of their mean size.", "strain_at_the_peak_percent": {"r2SCAN": 15.0, "PBEsol": 15.0, "RPBE": 13.8}, "how_the_path_ends": {"r2SCAN, PBEsol and RPBE": "The stress passes through a smooth peak."}, "earlier_instability": "In r²SCAN no tested phonon or long wave is clearly unstable at a strain of 12.5%, where the stress is 97% of its highest.", "peak_stress_over_modulus_under_this_load_r2SCAN": 0.075, "unstrained_crystal": {"space_group": "P6_3/mmc (194)", "conventional_cell_to_which_the_indices_refer": {"r2SCAN": {"a_ang": 4.267, "c_ang": 7.737, "gamma": 120.0}, "PBEsol": {"a_ang": 4.269, "c_ang": 7.735, "gamma": 120.0}, "RPBE": {"a_ang": 4.319, "c_ang": 7.83, "gamma": 120.0}}, "modulus_under_this_load_from_the_elastic_constants_r2SCAN_GPa": 358, "the_same_from_a_parabola_through_the_path's_first_three_points_r2SCAN_GPa": 355, "structure_r2SCAN": {"cell_ang": [[4.267, 0.0, 0.0], [-2.134, 3.696, 0.0], [0.0, 0.0, 7.737]], "atoms_ang": ["Ir 0.000 2.464 1.934", "Ir 2.134 1.232 5.803", "Al 0.000 0.000 1.934", "Al 0.000 0.000 5.803", "Al 0.000 2.464 4.486", "Al 2.134 1.232 0.618", "Al 2.134 1.232 3.251", "Al 0.000 2.464 7.119"]}}, "path_r2SCAN": {"columns": ["strain_percent", "stress_GPa", "energy_meV_per_atom", "volume_change_percent", "strain_along_x_percent", "strain_along_y_percent", "the_Ir–Al_bond_that_stretches_most_ang"], "rows": ["0.0 | 0.0 | 0.0 | 0.0 | 0.0 | 0.0 | 2.552", "1.0 | 3.42 | 1.7 | 0.8 | -0.1 | -0.1 | 2.578", "2.5 | 8.05 | 9.9 | 2.0 | -0.2 | -0.2 | 2.618", "5.0 | 14.5 | 36.9 | 3.9 | -0.5 | -0.5 | 2.687", "7.5 | 19.5 | 77.1 | 6.0 | -0.7 | -0.7 | 2.761", "10.0 | 23.3 | 127.4 | 7.9 | -0.9 | -0.9 | 2.84", "12.5 | 26.0 | 185.1 | 10.0 | -1.1 | -1.1 | 2.924", "15.0 | 26.7 | 246.8 | 12.0 | -1.3 | -1.3 | 3.016", "17.5 | 25.8 | 307.9 | 14.1 | -1.4 | -1.4 | 3.113"]}, "tests_of_stability_r2SCAN": {"columns": ["strain_percent", "lowest_phonon", "stiffness_of_the_softest_long_wave_GPa"], "rows": ["12.5 | 1.00 THz at q = (0, 0.5, 0) | 25.4"]}, "path_PBEsol_strain_percent_and_stress_GPa": "0.0 0.02; 1.0 3.28; 2.5 7.69; 5.0 13.8; 7.5 18.6; 10.0 22.2; 12.5 24.6; 15.0 25.0; 17.5 24.1", "path_RPBE_strain_percent_and_stress_GPa": "0.0 -0.02; 1.0 2.97; 2.5 7.02; 5.0 12.6; 7.5 17.0; 10.0 20.2; 12.5 22.0; 13.8 22.2; 15.0 22.0; 16.2 21.6; 17.5 21.0", "at_the_highest_stress_r2SCAN": {"space_group": "P6_3/mmc (194)", "stresses_xx_yy_zz_yz_xz_xy_GPa_tension_positive": [-0.04, -0.04, 26.7, 0.0, 0.0, 0.0], "bonds_in_the_cell_with_their_lengths_unstrained_and_here_ang": ["4 Ir–Al: 2.55 to 3.02", "2 Al–Al: 2.63 to 2.87", "6 Al–Al: 2.76 to 2.90", "12 Ir–Al: 2.79 to 2.82", "12 Al–Al: 2.79 to 2.82", "6 Ir–Al: 2.46 to 2.43"], "structure": {"cell_ang": [[4.212, 0.0, 0.0], [-2.106, 3.647, 0.0], [0.0, 0.0, 8.898]], "atoms_ang": ["Ir 0.000 2.432 2.224", "Ir 2.106 1.216 6.673", "Al 0.000 0.000 2.224", "Al 0.000 0.000 6.673", "Al 0.000 2.432 5.241", "Al 2.106 1.216 0.792", "Al 2.106 1.216 3.657", "Al 0.000 2.432 8.106"]}}, "run_times": ["r²SCAN relaxation of the crystal, in VASP (8 atoms): 430 s on 32 vCPUs (AMD EPYC).", "r²SCAN relaxations along the path, in VASP (8 atoms): 690 s on 32 vCPUs (AMD EPYC).", "r²SCAN single point at the peak, and a trial of moments, in VASP (8 atoms): 156 s on 32 vCPUs (AMD EPYC).", "r²SCAN phonons and stiffness of the unstrained crystal, in VASP (32 atoms): 3,572 s on 32 vCPUs (AMD EPYC).", "r²SCAN phonons and stiffness of the strained crystal, in VASP (32 atoms): 3,363 s on 32 vCPUs (AMD EPYC).", "PBEsol relaxation of the crystal, in VASP (8 atoms): 64 s on 32 vCPUs (AMD EPYC).", "PBEsol relaxations along the path, in VASP (8 atoms): 325 s on 32 vCPUs (AMD EPYC).", "RPBE relaxation of the crystal, in VASP (8 atoms): 75 s on 32 vCPUs (AMD EPYC).", "RPBE relaxations along the path, in VASP (8 atoms): 328 s on 32 vCPUs (Intel Xeon)."]}